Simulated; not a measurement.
{"series": "Adsorption of trimethylsilyl compounds, Me3SiX, on Ge(100)-(2×1), with one H on each dimer atom", "what_changes": "the group X", "about": "These values are gathered from the members' own records, and the series may have further members that aren't given here. A pair of members is compared in the methods that have both. The methods disagree on it if two put it in opposite orders, each by more than any stated margin, and it's otherwise too close to tell if one is within that margin. Signs are counted likewise. A percentage is null where the mean size is within the margin. Agreement between methods doesn't show that they're right.", "quantities": [{"quantity": "adsorption energy, in eV", "methods_and_checks": ["Plane-wave PAW DFT, with one adsorbate in a periodic slab's cell. A learned potential proposed the poses, r²SCAN+rVV10 relaxed the best, and the other functionals took its lowest structure, which they relaxed again on metals and left as it was elsewhere, so another form may be lower in them. Each value is for the lowest structure found in which the adsorbate stays whole, counted from the clean slab and the free adsorbate, and is negative for binding. A member that reacted in every start, or in effect in its lowest structure, is missing. Reactions weren't searched for and no barrier was calculated, so a member with no remark on a lower product may be only metastable too. Members can also differ in their cell, as each one's coverage shows, and unlike surfaces in their slab's thickness and in how fully they're ended."], "members": [{"member": "SiHMe3", "note": "0.8 per nm²; no bond to the surface; its class is unchecked against measurements", "r²SCAN+rVV10": -0.3, "rev-vdW-DF2": -0.3, "RPBE-D3": -0.32, "HSE06-D3": -0.45, "ωB97M-V": -0.4}, {"member": "SiMe4", "note": "0.8 per nm²; no bond to the surface; its class is unchecked against measurements", "r²SCAN+rVV10": -0.29, "rev-vdW-DF2": -0.27, "RPBE-D3": -0.3, "HSE06-D3": -0.41, "ωB97M-V": -0.37}, {"member": "SiMe3Cl", "note": "0.8 per nm²; no bond to the surface; its class is unchecked against measurements", "r²SCAN+rVV10": -0.33, "rev-vdW-DF2": -0.3, "RPBE-D3": -0.32, "HSE06-D3": -0.47, "ωB97M-V": -0.44}, {"member": "SiMe3(NMe2)", "note": "0.8 per nm²; no bond to the surface; its class is unchecked against measurements", "r²SCAN+rVV10": -0.47, "rev-vdW-DF2": -0.44, "RPBE-D3": -0.45, "HSE06-D3": -0.59, "ωB97M-V": -0.53}, {"member": "SiMe3(NHSiMe3)", "note": "0.8 per nm²; no bond to the surface; its class is unchecked against measurements", "r²SCAN+rVV10": -0.5, "rev-vdW-DF2": -0.45, "RPBE-D3": -0.48, "HSE06-D3": -0.7, "ωB97M-V": -0.65}], "agreement": {"margin": 0.05, "all methods": {"on_each_member's_sign": {"agree": 5, "disagree": 0}, "on_each_pair's_order": {"agree": 6, "disagree": 0, "too_close_to_tell": 4}}, "rev-vdW-DF2 against r²SCAN+rVV10": {"on_each_member's_sign": {"agree": 5, "disagree": 0}, "on_each_pair's_order": {"agree": 6, "disagree": 0, "too_close_to_tell": 4}, "mean_difference": 0.026, "mean_absolute_difference_as_percent_of_the_mean_size": 6.9, "mean_absolute_difference_in_changes_between_members_as_percent_of_their_mean_size": 18.6}, "RPBE-D3 against r²SCAN+rVV10": {"on_each_member's_sign": {"agree": 5, "disagree": 0}, "on_each_pair's_order": {"agree": 6, "disagree": 0, "too_close_to_tell": 4}, "mean_difference": 0.004, "mean_absolute_difference_as_percent_of_the_mean_size": 4.2, "mean_absolute_difference_in_changes_between_members_as_percent_of_their_mean_size": 18.6}, "HSE06-D3 against r²SCAN+rVV10": {"on_each_member's_sign": {"agree": 5, "disagree": 0}, "on_each_pair's_order": {"agree": 6, "disagree": 0, "too_close_to_tell": 4}, "mean_difference": -0.146, "mean_absolute_difference_as_percent_of_the_mean_size": 38.6, "mean_absolute_difference_in_changes_between_members_as_percent_of_their_mean_size": 32.2}, "ωB97M-V against r²SCAN+rVV10": {"on_each_member's_sign": {"agree": 5, "disagree": 0}, "on_each_pair's_order": {"agree": 6, "disagree": 0, "too_close_to_tell": 4}, "mean_difference": -0.1, "mean_absolute_difference_as_percent_of_the_mean_size": 26.5, "mean_absolute_difference_in_changes_between_members_as_percent_of_their_mean_size": 35.6}}}]}